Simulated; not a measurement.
{"formula": "FrPt(SO4)2", "space_group": "P-1", "property": "magnetic ground state among collinear orders", "method": {"name": "r²SCAN", "program": "dft", "known_error": "On insulators without a U in our tests, it told rightly whether a magnet has a net moment or is an antiferromagnet in 124 of 135, missed measured ordered moments by 0.4 μB on average, and gave an order to 9 of 22 that really have none."}, "notes": ["The moments are spins alone, and a site's is that within a sphere whose radius is about 0.4 of its atom's shortest bond.", "A label such as O1 counts that element's sites, in the structure's order.", "The values with spin–orbit coupling rest on a further run, with no atom moved and the spins started along c. All the others leave it out.", "Nearly all the compounds of Fr from which the hull is built are copies of like elements' compounds, so a missing competing phase is likelier than usual.", "With spin–orbit coupling a gap in r²SCAN is usually too narrow, so it needn't be nearer the real one than the gap without.", "The magnetic orders were compared without spin–orbit coupling, which is strong on Pt, and can change which is lowest."], "caution": "Some of these results are doubtful; see the notes after them.", "structure": {"cell": {"a": 4.243, "b": 5.298, "c": 9.265, "alpha": 78.27, "beta": 90.01, "gamma": 76.4}, "sites": [["Fr", "1a", 0, 0, 0], ["Pt", "1g", 0, 0.5, 0.5], ["S", "2i", 0.4615, 0.6226, 0.7229], ["O", "2i", 0.2125, 0.7246, 0.5906], ["O", "2i", 0.2473, 0.5748, 0.3247], ["O", "2i", 0.3335, 0.4674, 0.8449], ["O", "2i", 0.4427, 0.1483, 0.2493]], "relaxed_in": "r²SCAN", "starting_structure": "a guess, made by putting other elements into another crystal's structure, with its cell estimated from like compounds, by learned potentials and a fit to DFT's volumes"}, "values": {"magnetic_order": "antiferromagnetic", "kind_of_order_is_decided_in_this_method": true, "net_moment_μB_per_formula_unit": 0.0, "site_moments_μB": {"Pt": [0.36, -0.36], "O1": [0.06, -0.06], "O2": [0.07, -0.07]}, "with_spin_orbit": {"sizes_of_spin_moments_μB": {"Pt": 0.31}}, "without_it_on_the_same_k_points": {"sizes_of_spin_moments_μB": {"Pt": 0.36}}, "list_of_orders": [{"order": "spins opposed in all of the Pt–Pt pairs at 4.24 Å, all at 5.30 Å and all at 9.27 Å", "energy_meV_per_magnetic_atom": -2.9}, {"order": "the ground state's order (spins opposed in all of the Pt–Pt pairs at 4.24 Å, none at 5.30 Å and none at 9.27 Å)", "energy_meV_per_magnetic_atom": -2.9}, {"order": "spins opposed in all of the Pt–Pt pairs at 4.24 Å, none at 5.30 Å and all at 9.27 Å", "energy_meV_per_magnetic_atom": -2.9}, {"order": "spins opposed in all of the Pt–Pt pairs at 4.24 Å, all at 5.30 Å and none at 9.27 Å", "energy_meV_per_magnetic_atom": -2.9}, {"order": "parallel spins", "energy_meV_per_magnetic_atom": 0}]}, "ground_state": {"method": "r²SCAN", "program": "dft", "energy_above_hull_meV_per_atom": 4}, "notes_on_the_results": {"notes": ["By their coarse meshes of k-points, the list's energies can be several meV off.", "Spins are opposed in all of the Pt–Pt pairs at 4.24 Å and in none at 5.30 Å. The spins form alternating (100) layers, 4.1 Å apart.", "This is the lowest state found from nine collinear starts. The list's distances and energies, per Pt, are from rougher runs with fewer k-points, on the structure relaxed from parallel spins. With the full k-points, and relaxed only where that promised a gain, this state lies 2.9 meV per Pt below parallel spins. Relaxing this order promised next to no gain, so its structure is the one to which the parallel start relaxed. The list leaves out further states, from −0.1 up.", "Without a U, the gap in r²SCAN of a compound with moments on an open d shell can be several times too narrow."]}}